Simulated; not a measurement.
{"material": "P6₃/mmc PtSb(10-11) on P2₁/m ZrS₃(001)", "family": "metals on semiconductors and insulators", "design": {"substrate": "ZrS3", "film": "PtSb", "fit": 1}, "method": "One abrupt interface between two stoichiometric slabs in vacuum, at 0 K, with the film strained to the substrate. Indices are on the axes of each space group's standard setting. Each crystal was relaxed beforehand in r²SCAN+rVV10 in VASP. The learned potential PET-MAD ranked its faces and endings, and with D3 chose the arrangement, and but for magnetic metals and some other magnets set the film's thinning and inner displacements and each slab's far face, which DFT holds as they are. r²SCAN+rVV10 in our DFT code (PAW, 480 eV, dipole correction) relaxed up to 6 Å on each side of the interface, and the same atoms of each slab alone, for up to three pairs of endings. The values are those of the pair with the highest work of separation less the cost of its two cuts, which is the potential's less what the bare slabs gain in DFT. Band edges are those of the unstrained bulk crystals in HSE06, plus any spin–orbit shift from r²SCAN in VASP, lined up by the atoms' potentials in each slab's middle, and followed to the interface along any field there.", "check_against_measurements": {"summary": "The barriers were compared with published measurements on 249 pairs, whatever face was measured and with a pair's two barriers related by its measured gap, and were 0.45 eV off for electrons and 0.53 for holes (root mean square), with the largest misses on wide gaps. Their differences between two substrates under one metal beat predicting none, though for electrons only narrowly without the gaps of over 5 eV, but those between two metals on one substrate didn't: they were 0.44 eV off against 0.38, though 70% of those measured at 0.2 eV or more had the right sign. The works were compared with those of 62 pairs, mostly from liquid drops on ceramics or glass and then raised by 28% (the median by which the solid metals' calculated surface energies exceed their liquids' measured surface tensions), and were 0.76 J/m² too high on average, most of all on nitrides, SiC and diamond, and their differences were worse than predicting none (1.04 against 0.54 J/m²). The dipole is unchecked. Where two metals' barriers were calculated to differ by 0.65 eV or more, the measured difference was typically a third of that, so a ranking of metals is the calculation's, and may not hold in real contacts. The 25 electron barriers that were calculated at 0.6 eV or less, with 1.5 eV or more for holes, were 0.5 eV too low on average. About a fifth of the library was added after this comparison: most of its magnets, ordered alloys and semimetals, every crystal of over 24 atoms, and those with Pr, Nd or a noble gas. Eleven electron barriers with those metals, seven of them Cr's, were then 0.77 eV off, or 0.43 without Cr on BN, which was 2.2 eV too low. Three more were stopped unfinished.", "properties": {"electron barrier": {"bar": "missed, with an error in a change of substrate of 0.63 eV, against a bar of 0.40 and 1.31 for predicting no change", "least_change_taken_as_resolved": "0.65 eV"}, "hole barrier": {"bar": "missed, with an error in a change of substrate of 0.80 eV, against a bar of 0.40 and 1.71 for predicting no change", "least_change_taken_as_resolved": "0.8 eV"}}, "failed": {"a barrier's change between two metals on one substrate": "an error of 0.44 eV, against a bar of 0.40 and 0.38 for predicting no change", "work of separation": "an error in a change of 1.04 J/m², against a bar of 0.45 and 0.54 for predicting no change"}}, "known_limit": "Against measurements of liquid metals on crystals with a gap, this method's works of separation did worse than predicting no change. They are those of ideal, clean faces, and can be many times the measured ones, above all on diamond, SiC and nitrides.", "warnings": ["Nothing tests how far the two crystals would react in time, or whether this interface could be grown. Other faces, endings or oxygen contents can give very different values."], "caution": "Some of these results are doubtful; see the notes after them.", "substrate": {"formula": "ZrS3", "space_group": "P2_1/m", "lattice_lengths_A": [5.143, 3.637, 9.022], "face": "(001)", "cells_in_the_ending": 1, "outer_planes_before_relaxing": "S₂, Zr at 1.6 Å, S at 2.5 Å", "on_the_relaxed_bare_face": "each element's outermost atom lies at a depth of 0.0 Å for S and 1.6 Å for Zr", "hse06_gap_eV": 1.97, "r2scan_rvv10_gap_without_spin_orbit_coupling_eV": 1.43, "spin_orbit_coupling_included": true, "bare_ionisation_energy_eV": 6.6, "bare_electron_affinity_eV": 4.64}, "film": {"formula": "PtSb", "space_group": "P6_3/mmc", "lattice_lengths_A": [4.16, 4.16, 5.52], "face": "(10-11)", "cells_in_the_ending": 1, "outer_planes_before_relaxing": "Pt, PtSb at 1.4 Å, Sb at 1.8 Å", "on_the_relaxed_bare_face": "each element's outermost atom lies at a depth of 0.0 Å for Pt and 0.7 Å for Sb", "note": "The lattice lengths are the unstrained crystal's, and the bare levels the strained film's.", "bare_work_function_eV": 4.99}, "fit": "5 cells of PtSb(10-11) on 7 of ZrS₃(001), with [01-1-1] along [120], in 130.9 Å² and 248 atoms; the film is strained by +0.5% and −5.0% in the plane and +4.2% along its normal", "values": {"electron_barrier_eV": 0.19, "hole_barrier_eV": 1.78, "work_of_separation_J_per_m2": 0.68, "shortest_distance_across_A": 2.3, "interface_dipole_eV": 0.17}, "standard_errors": {"electron_barrier_eV": 0.2, "hole_barrier_eV": 0.2, "interface_dipole_eV": 0.2}, "definitions": {"electron_barrier_eV": "The substrate's conduction edge less the Fermi level.", "hole_barrier_eV": "The Fermi level less the substrate's valence edge.", "work_of_separation_J_per_m2": "The energy to part the interface into two relaxed slabs, with the film still strained.", "shortest_distance_across_A": "The shortest distance between an atom of the substrate and one of the film.", "interface_dipole_eV": "How far joining raises the film's levels against the substrate's, from where a common vacuum level puts them.", "standard_errors": "Rough allowances for tied endings, a field in a slab, charge in r²SCAN's bands or a semimetal's gap on the k-mesh. They aren't statistical, and leave out the method's own error."}, "search": ["the learned potential PET-MAD, with D3's dispersion, relaxed 32 placings of 2 pairs of endings, and has a work of separation of 0.83 J/m² for this one", "ZrS₃ ends, before relaxing and in one cell of its face, in S₂, Zr at 1.6 Å, S at 2.5 Å", "PtSb ends, before relaxing and in one cell of its face, in Pt, PtSb at 1.4 Å, Sb at 1.8 Å"], "other_endings": ["in the same DFT with PtSb ending in PtSb, Sb at 0.5 Å, Pt at 1.8 Å, which ranks 0.34 J/m² behind: electron barrier 0.20 eV, hole barrier 1.76 eV, dipole −0.17 eV and work of separation 0.35 J/m², with a bare work function of 4.67 eV for PtSb and Sb–S nearest across (its joined cell's furthest atom, of Pt, moved 0.44 Å; less sure, for charge in r²SCAN's own bands)"], "bonding": "shortest distance across 2.30 Å (Pt–S, the film's atom first); contacts within 1.17 times their covalent radii and 0.7 Å of both atoms' shortest: Pt–S 4.6 per nm² at 2.30–2.45 Å", "structure": {"cell_A": [[-7.273, 5.143, 0.0], [-10.91, -10.286, 0.0], [0.0, 0.0, 50.4]], "symbols": "S S Zr S S Zr S S S S Zr S S Zr S S S S Zr S S Zr S S S S Zr S S Zr S S S S Zr S S Zr S S S S Zr S S Zr S S S S Zr S S Zr S S S S Zr S S Zr S S S S Zr S S Zr S S S S Zr S S Zr S S S S Zr S S Zr S S S S Zr S S Zr S S S S Zr S S Zr S S S S Zr S S Zr S S S S Zr S S Zr S S S S Zr S S Zr S S S S Zr S S Zr S S S S Zr S S Zr S S S S Zr S S Zr S S S S Zr S S Zr S S S S Zr S S Zr S S Sb Pt Sb Pt Sb Pt Sb Pt Sb Pt Sb Pt Sb Pt Sb Pt Sb Pt Sb Pt Sb Pt Sb Pt Sb Pt Sb Pt Sb Pt Sb Pt Sb Pt Sb Pt Sb Pt Sb Pt Sb Pt Sb Pt Sb Pt Sb Pt Sb Pt Sb Pt Sb Pt Sb Pt Sb Pt Sb Pt Sb Pt Sb Pt Sb Pt Sb Pt Sb Pt Sb Pt Sb Pt Sb Pt Sb Pt Sb Pt", "substrate_atoms": 168, "positions_from_the_learned_potential_A": [[-6.36, -5.23, 6.72], [-13.64, -3.16, 6.72], [-11.82, -4.2, 8.29], [-11.82, -1.62, 9.21], [-13.64, -4.2, 10.16], [-13.64, -1.63, 11.07], [-11.82, -2.67, 12.63], [-11.82, -0.61, 12.65], [-13.64, -4.06, 15.67], [-13.64, -1.99, 15.69], [-11.82, -3.03, 17.25], [-11.82, -0.46, 18.15], [-13.64, -3.04, 19.12], [-6.36, -5.61, 20.02], [-11.82, -1.5, 21.57], [-11.82, -4.58, 21.59], [-13.64, -2.89, 24.61], [-6.36, -5.97, 24.63], [-11.82, -1.87, 26.19], [-11.8, -4.44, 27.13], [-13.63, -1.87, 28.07], [-13.66, -4.45, 28.94], [-11.75, -0.35, 30.47], [-11.9, -3.41, 30.61], [-10.0, -0.09, 6.72], [-10.01, -3.16, 6.72], [-8.18, -4.2, 8.29], [-8.18, -1.62, 9.21], [-10.0, -4.2, 10.16], [-10.0, -1.63, 11.07], [-8.18, -2.67, 12.63], [-8.18, -0.61, 12.65], [-10.0, -4.06, 15.67], [-10.0, -1.99, 15.69], [-8.18, -3.03, 17.25], [-8.18, -0.46, 18.15], [-10.0, -3.04, 19.12], [-10.0, -0.46, 20.02], [-8.18, -1.5, 21.57], [-8.18, -4.58, 21.59], [-10.0, -2.89, 24.61], [-10.0, -0.83, 24.63], [-8.18, -1.87, 26.19], [-8.2, -4.44, 27.12], [-9.99, -1.87, 28.1], [-9.99, -4.44, 28.97], [-8.1, -0.25, 30.65], [-8.15, -3.47, 30.68], [-2.73, -0.09, 6.72], [-10.01, 1.98, 6.72], [-8.18, 0.95, 8.29], [-8.18, 3.52, 9.21], [-10.0, 0.94, 10.16], [-2.73, -1.63, 11.07], [-8.18, 2.47, 12.63], [-0.91, -0.61, 12.65], [-10.0, 1.09, 15.67], [-2.73, -1.99, 15.69], [-8.18, 2.11, 17.25], [-0.91, -0.46, 18.15], [-10.0, 2.11, 19.12], [-2.73, -0.46, 20.02], [-8.18, 3.64, 21.57], [-8.18, 0.56, 21.59], [-10.0, 2.25, 24.61], [-2.73, -0.83, 24.63], [-8.18, 3.27, 26.19], [-8.17, 0.68, 27.1], [-2.73, -1.87, 28.08], [-9.98, 0.71, 28.9], [-0.84, -0.28, 30.6], [-8.24, 1.82, 30.41], [-6.36, -0.09, 6.72], [-6.37, -3.16, 6.72], [-4.55, -4.2, 8.29], [-4.55, -1.62, 9.21], [-6.37, -4.2, 10.16], [-6.36, -1.63, 11.07], [-4.55, -2.67, 12.63], [-4.55, -0.61, 12.65], [-6.36, -4.06, 15.67], [-6.36, -1.99, 15.69], [-4.55, -3.03, 17.25], [-4.55, -0.46, 18.15], [-6.36, -3.04, 19.12], [-6.36, -0.46, 20.02], [-4.55, -1.5, 21.57], [-11.82, 0.56, 21.59], [-6.36, -2.89, 24.61], [-6.36, -0.83, 24.63], [-4.55, -1.87, 26.19], [-11.82, 0.71, 27.11], [-6.37, -1.88, 28.09], [-6.38, -4.46, 28.95], [-4.49, -0.34, 30.5], [-4.71, -3.43, 30.68], [-17.27, -5.23, 6.72], [-6.37, 1.98, 6.72], [-4.55, 0.95, 8.29], [-15.46, -6.77, 9.21], [-6.37, 0.94, 10.16], [-6.36, 3.52, 11.07], [-4.55, 2.47, 12.63], [-15.46, -5.75, 12.65], [-6.36, 1.09, 15.67], [-6.36, 3.15, 15.69], [-4.55, 2.11, 17.25], [-15.46, -5.6, 18.15], [-6.36, 2.11, 19.12], [-17.27, -5.61, 20.02], [-15.46, -6.65, 21.57], [-4.55, 0.56, 21.59], [-6.36, 2.25, 24.61], [-6.36, 4.31, 24.63], [-15.46, -7.01, 26.19], [-4.54, 0.7, 27.1], [-6.36, 3.28, 28.07], [-6.34, 0.71, 28.95], [-15.43, -5.5, 30.51], [-4.54, 1.72, 30.55], [-13.64, -5.23, 6.72], [-13.64, -8.31, 6.72], [-11.82, -9.34, 8.29], [-11.82, -6.77, 9.21], [-2.73, 0.94, 10.16], [-13.64, -6.77, 11.07], [-11.82, -7.81, 12.63], [-11.82, -5.75, 12.65], [-2.73, 1.09, 15.67], [-13.64, -7.14, 15.69], [-11.82, -8.18, 17.25], [-11.82, -5.6, 18.15], [-13.64, -8.18, 19.12], [-13.64, -5.61, 20.02], [-11.82, -6.65, 21.57], [-0.91, 0.56, 21.59], [-13.64, -8.03, 24.61], [-13.64, -5.97, 24.63], [-11.82, -7.01, 26.19], [-11.81, -9.58, 27.11], [-13.64, -7.01, 28.07], [-2.73, 0.72, 28.94], [-11.84, -5.51, 30.53], [-11.83, -8.47, 30.5], [-10.0, -5.23, 6.72], [-10.01, -8.31, 6.72], [-15.46, -4.2, 8.29], [-8.18, -6.77, 9.21], [-10.0, -9.34, 10.16], [-10.0, -6.77, 11.07], [-15.46, -2.67, 12.63], [-8.18, -5.75, 12.65], [-10.0, -9.2, 15.67], [-10.0, -7.14, 15.69], [-15.46, -3.03, 17.25], [-8.18, -5.6, 18.15], [-10.0, -8.18, 19.12], [-10.0, -5.61, 20.02], [-8.18, -6.65, 21.57], [-15.46, -4.58, 21.59], [-10.0, -8.03, 24.61], [-10.0, -5.97, 24.63], [-8.18, -7.01, 26.19], [-15.45, -4.43, 27.09], [-10.0, -7.0, 28.07], [-17.25, -4.42, 28.95], [-8.19, -5.53, 30.51], [-15.47, -3.44, 30.57], [-8.16, -2.06, 43.68], [-10.24, -0.31, 43.23], [-11.42, -2.63, 43.27], [-7.88, 0.11, 41.93], [-10.17, -0.27, 40.57], [-11.48, -2.61, 40.38], [-7.01, -1.87, 40.16], [-9.28, -2.25, 38.8], [-11.55, -2.65, 37.44], [-7.08, -1.89, 37.3], [-9.15, -0.11, 37.04], [-11.47, -0.5, 35.68], [-7.18, -1.87, 34.48], [-9.23, -0.11, 34.26], [-10.41, -2.47, 33.86], [-6.96, 0.1, 32.8], [-7.43, -6.17, 43.68], [-9.51, -4.42, 43.23], [-10.69, -6.75, 43.27], [-7.16, -4.01, 41.93], [-9.44, -4.38, 40.57], [-10.76, -6.73, 40.38], [-13.56, -0.84, 40.16], [-8.55, -6.36, 38.8], [-10.81, -6.74, 37.43], [-13.63, -0.89, 37.25], [-8.4, -4.25, 37.0], [-10.65, -4.63, 35.59], [-13.67, -0.89, 34.24], [-8.34, -4.25, 34.15], [-9.7, -6.62, 33.78], [-6.24, -3.45, 32.54], [-13.98, -5.14, 43.68], [-16.06, -3.39, 43.23], [-17.24, -5.72, 43.27], [-13.7, -2.98, 41.93], [-15.99, -3.36, 40.57], [-17.3, -5.7, 40.38], [-12.83, -4.96, 40.16], [-15.1, -5.33, 38.8], [-17.35, -5.7, 37.44], [-12.86, -4.98, 37.23], [-14.92, -3.23, 36.96], [-9.95, -8.69, 35.62], [-12.87, -5.09, 34.19], [-14.95, -3.28, 34.17], [-16.27, -5.61, 33.82], [-12.74, -2.84, 32.72], [-2.34, 1.03, 43.68], [-4.42, 2.78, 43.23], [-5.6, 0.45, 43.27], [-12.98, -7.09, 41.93], [-4.35, 2.82, 40.57], [-5.67, 0.47, 40.38], [-12.1, -9.07, 40.16], [-3.46, 0.84, 38.8], [-5.75, 0.46, 37.5], [-12.12, -9.08, 37.27], [-14.16, -7.32, 36.99], [-5.55, 2.58, 35.69], [-12.19, -9.07, 34.24], [-14.24, -7.37, 34.14], [-4.69, 0.6, 33.92], [-12.02, -7.0, 32.44], [-8.89, 2.06, 43.68], [-3.69, -1.34, 43.23], [-4.87, -3.66, 43.27], [-1.34, -0.92, 41.93], [-3.62, -1.3, 40.57], [-4.94, -3.64, 40.38], [-7.74, 2.24, 40.16], [-10.0, 1.87, 38.8], [-5.04, -3.68, 37.52], [-7.78, 2.23, 37.26], [-2.54, -1.13, 37.02], [-4.87, -1.52, 35.76], [-7.84, 2.17, 34.38], [-2.67, -1.14, 34.24], [-4.03, -3.45, 34.0], [-7.7, 4.26, 32.81]], "relaxed_positions_A": [[-6.36, -5.23, 6.72], [-13.64, -3.16, 6.72], [-11.82, -4.2, 8.29], [-11.82, -1.62, 9.21], [-13.64, -4.2, 10.16], [-13.64, -1.63, 11.07], [-11.82, -2.67, 12.63], [-11.82, -0.61, 12.65], [-13.64, -4.06, 15.67], [-13.64, -1.99, 15.69], [-11.82, -3.03, 17.25], [-11.82, -0.46, 18.15], [-13.64, -3.04, 19.12], [-6.36, -5.61, 20.02], [-11.82, -1.5, 21.57], [-11.82, -4.58, 21.59], [-13.64, -2.89, 24.61], [-6.36, -5.97, 24.63], [-11.82, -1.87, 26.19], [-11.83, -4.43, 27.09], [-13.65, -1.87, 28.07], [-13.67, -4.44, 28.95], [-11.75, -0.35, 30.45], [-11.94, -3.4, 30.6], [-10.0, -0.09, 6.72], [-10.01, -3.16, 6.72], [-8.18, -4.2, 8.29], [-8.18, -1.62, 9.21], [-10.0, -4.2, 10.16], [-10.0, -1.63, 11.07], [-8.18, -2.67, 12.63], [-8.18, -0.61, 12.65], [-10.0, -4.06, 15.67], [-10.0, -1.99, 15.69], [-8.18, -3.03, 17.25], [-8.18, -0.46, 18.15], [-10.0, -3.04, 19.12], [-10.0, -0.46, 20.02], [-8.18, -1.5, 21.57], [-8.18, -4.58, 21.59], [-10.0, -2.89, 24.61], [-10.0, -0.83, 24.63], [-8.18, -1.87, 26.19], [-8.2, -4.43, 27.09], [-10.01, -1.87, 28.08], [-10.03, -4.44, 28.96], [-8.09, -0.29, 30.63], [-8.26, -3.42, 30.56], [-2.73, -0.09, 6.72], [-10.01, 1.98, 6.72], [-8.18, 0.95, 8.29], [-8.18, 3.52, 9.21], [-10.0, 0.94, 10.16], [-2.73, -1.63, 11.07], [-8.18, 2.47, 12.63], [-0.91, -0.61, 12.65], [-10.0, 1.09, 15.67], [-2.73, -1.99, 15.69], [-8.18, 2.11, 17.25], [-0.91, -0.46, 18.15], [-10.0, 2.11, 19.12], [-2.73, -0.46, 20.02], [-8.18, 3.64, 21.57], [-8.18, 0.56, 21.59], [-10.0, 2.25, 24.61], [-2.73, -0.83, 24.63], [-8.18, 3.27, 26.19], [-8.17, 0.69, 27.09], [-2.73, -1.87, 28.08], [-9.98, 0.71, 28.93], [-0.83, -0.3, 30.59], [-8.24, 1.8, 30.45], [-6.36, -0.09, 6.72], [-6.37, -3.16, 6.72], [-4.55, -4.2, 8.29], [-4.55, -1.62, 9.21], [-6.37, -4.2, 10.16], [-6.36, -1.63, 11.07], [-4.55, -2.67, 12.63], [-4.55, -0.61, 12.65], [-6.36, -4.06, 15.67], [-6.36, -1.99, 15.69], [-4.55, -3.03, 17.25], [-4.55, -0.46, 18.15], [-6.36, -3.04, 19.12], [-6.36, -0.46, 20.02], [-4.55, -1.5, 21.57], [-11.82, 0.56, 21.59], [-6.36, -2.89, 24.61], [-6.36, -0.83, 24.63], [-4.55, -1.87, 26.19], [-11.83, 0.72, 27.1], [-6.37, -1.87, 28.08], [-6.4, -4.46, 28.96], [-4.46, -0.35, 30.48], [-4.78, -3.42, 30.71], [-17.27, -5.23, 6.72], [-6.37, 1.98, 6.72], [-4.55, 0.95, 8.29], [-15.46, -6.77, 9.21], [-6.37, 0.94, 10.16], [-6.36, 3.52, 11.07], [-4.55, 2.47, 12.63], [-15.46, -5.75, 12.65], [-6.36, 1.09, 15.67], [-6.36, 3.15, 15.69], [-4.55, 2.11, 17.25], [-15.46, -5.6, 18.15], [-6.36, 2.11, 19.12], [-17.27, -5.61, 20.02], [-15.46, -6.65, 21.57], [-4.55, 0.56, 21.59], [-6.36, 2.25, 24.61], [-6.36, 4.31, 24.63], [-15.46, -7.01, 26.19], [-4.55, 0.7, 27.08], [-6.37, 3.28, 28.07], [-6.34, 0.71, 28.96], [-15.44, -5.49, 30.51], [-4.53, 1.72, 30.53], [-13.64, -5.23, 6.72], [-13.64, -8.31, 6.72], [-11.82, -9.34, 8.29], [-11.82, -6.77, 9.21], [-2.73, 0.94, 10.16], [-13.64, -6.77, 11.07], [-11.82, -7.81, 12.63], [-11.82, -5.75, 12.65], [-2.73, 1.09, 15.67], [-13.64, -7.14, 15.69], [-11.82, -8.18, 17.25], [-11.82, -5.6, 18.15], [-13.64, -8.18, 19.12], [-13.64, -5.61, 20.02], [-11.82, -6.65, 21.57], [-0.91, 0.56, 21.59], [-13.64, -8.03, 24.61], [-13.64, -5.97, 24.63], [-11.82, -7.01, 26.19], [-11.81, -9.58, 27.07], [-13.65, -7.01, 28.05], [-2.71, 0.72, 28.93], [-11.83, -5.56, 30.48], [-11.84, -8.45, 30.46], [-10.0, -5.23, 6.72], [-10.01, -8.31, 6.72], [-15.46, -4.2, 8.29], [-8.18, -6.77, 9.21], [-10.0, -9.34, 10.16], [-10.0, -6.77, 11.07], [-15.46, -2.67, 12.63], [-8.18, -5.75, 12.65], [-10.0, -9.2, 15.67], [-10.0, -7.14, 15.69], [-15.46, -3.03, 17.25], [-8.18, -5.6, 18.15], [-10.0, -8.18, 19.12], [-10.0, -5.61, 20.02], [-8.18, -6.65, 21.57], [-15.46, -4.58, 21.59], [-10.0, -8.03, 24.61], [-10.0, -5.97, 24.63], [-8.18, -7.01, 26.19], [-15.46, -4.43, 27.07], [-10.0, -7.0, 28.06], [-17.26, -4.42, 28.95], [-8.21, -5.5, 30.53], [-15.51, -3.42, 30.56], [-8.11, -2.03, 43.72], [-10.19, -0.28, 43.28], [-11.37, -2.61, 43.31], [-7.84, 0.13, 41.97], [-10.12, -0.24, 40.61], [-11.44, -2.59, 40.43], [-6.96, -1.85, 40.2], [-9.23, -2.22, 38.84], [-11.52, -2.66, 37.46], [-7.07, -1.92, 37.29], [-9.14, -0.11, 37.1], [-11.44, -0.52, 35.73], [-7.12, -1.89, 34.46], [-9.16, -0.11, 34.39], [-10.38, -2.46, 33.91], [-6.97, 0.09, 32.78], [-7.39, -6.15, 43.72], [-9.47, -4.4, 43.28], [-10.65, -6.72, 43.31], [-7.11, -3.98, 41.97], [-9.4, -4.36, 40.61], [-10.71, -6.7, 40.43], [-13.51, -0.82, 40.2], [-8.5, -6.34, 38.84], [-10.77, -6.75, 37.46], [-13.62, -0.9, 37.26], [-8.4, -4.26, 37.03], [-10.66, -4.64, 35.62], [-13.59, -0.86, 34.18], [-8.3, -4.27, 34.26], [-9.68, -6.62, 33.81], [-6.15, -3.62, 32.68], [-13.93, -5.12, 43.72], [-16.01, -3.37, 43.28], [-17.19, -5.69, 43.31], [-13.66, -2.95, 41.97], [-15.94, -3.33, 40.61], [-17.26, -5.67, 40.43], [-12.78, -4.93, 40.2], [-15.05, -5.31, 38.84], [-17.29, -5.71, 37.44], [-12.83, -4.99, 37.29], [-14.89, -3.23, 37.0], [-9.94, -8.68, 35.65], [-12.81, -5.09, 34.13], [-14.87, -3.3, 34.27], [-16.25, -5.61, 33.86], [-12.7, -2.85, 32.69], [-2.3, 1.05, 43.72], [-4.38, 2.8, 43.28], [-5.55, 0.48, 43.31], [-12.93, -7.07, 41.97], [-4.31, 2.84, 40.61], [-5.62, 0.5, 40.43], [-12.05, -9.05, 40.2], [-3.41, 0.86, 38.84], [-5.71, 0.45, 37.53], [-12.08, -9.11, 37.31], [-14.13, -7.32, 37.02], [-5.54, 2.55, 35.73], [-12.13, -9.02, 34.19], [-14.18, -7.34, 34.27], [-4.69, 0.6, 33.94], [-11.98, -7.01, 32.4], [-8.84, 2.08, 43.72], [-3.65, -1.31, 43.28], [-4.83, -3.64, 43.31], [-1.29, -0.9, 41.97], [-3.58, -1.27, 40.61], [-4.89, -3.61, 40.43], [-7.69, 2.27, 40.2], [-9.96, 1.89, 38.84], [-5.01, -3.7, 37.55], [-7.76, 2.21, 37.29], [-2.51, -1.13, 37.07], [-4.84, -1.56, 35.8], [-7.78, 2.19, 34.34], [-2.61, -1.07, 34.36], [-3.9, -3.45, 34.05], [-7.69, 4.29, 32.79]], "largest_force_eV_per_A": 0.052}, "notes_on_the_results": {"warnings": ["The Fermi level has reached r²SCAN's own conduction band, whose carriers hold it back, so the barriers are less sure. The edges are read just behind the relaxed atoms."]}, "run_times": ["structure search with the learned potential PET-MAD and D3 (248 atoms): 634 s on 16 vCPUs (AMD EPYC).", "r²SCAN+rVV10 potentials and edges of a bulk crystal in our DFT code (8 atoms): 8 s on 16 vCPUs (AMD EPYC).", "HSE06 band edges of a bulk crystal in our DFT code (8 atoms): 9 s on 16 vCPUs (AMD EPYC).", "r²SCAN+rVV10 relaxation of a slab in our DFT code, 5 runs (80 to 248 atoms): 78 to 1,022 s each on 16 vCPUs (AMD EPYC, Intel Xeon).", "r²SCAN+rVV10 single point of a slab in our DFT code, 2 runs (248 atoms): 294 to 400 s each on 60 vCPUs (AMD EPYC, Intel Xeon).", "r²SCAN+rVV10 single point of a slab in our DFT code, 3 runs (80 to 168 atoms): 85 to 112 s each on 16 vCPUs (AMD EPYC, Intel Xeon)."]}